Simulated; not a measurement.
{"formula": "NaTm(SeO4)2", "space_group": "P-1", "property": "effective masses", "method": {"name": "r²SCAN without spin–orbit coupling or phonons, as the bare bands' conductivity masses, averaged over each edge's carriers at 300 K", "program": "Our DFT code and BoltzTraP2 26.3.1"}, "notes": ["A carrier's mass is the harmonic mean over directions.", "The distance to the next band is the least at one k-point, among the states within 0.1 eV of the edge.", "Real 4f levels, which are left out, can lie within the gap, and then take the place of a band edge.", "Values are capped at 50 mₑ. A heavier mass is only rough, and the interpolation's noise can make it far too light.", "The remaining notes are on the crystal's structure and ground state.", "Tm is calculated as trivalent, with its 4f electrons held in the core, so their moment and levels are left out. Its PAW file is pslibrary's, regenerated with an added f projector that was set by agreement with VASP.", "The gap in r²SCAN is usually too narrow, but the 4f levels that are left out, above all Pr's and Tb's, can really lie inside a wide gap, and make the real one narrower still."], "caution": "Some of these results are doubtful; see the notes after them.", "values": {"electron_mass_mₑ": 0.57, "electron_masses_by_direction_mₑ": {"at 25° from the normal to the bc plane": 0.5, "at 19° from the normal to the ab plane": 0.59, "at 28° from b": 0.65}, "electron_density_of_states_mass_mₑ": 0.56, "effective_density_of_conduction_states_at_300_K_per_cm3": 1.1e+19, "conduction_bottom_at": "Γ", "distance_to_the_next_conduction_band_eV": 1.07, "hole_mass_mₑ": 5.5, "hole_masses_by_direction_mₑ": {"at 5° from the normal to the ab plane": 2.9, "at 39° from b": 5.6, "at 39° from a": "over 50"}, "hole_density_of_states_mass_mₑ": 7.7, "effective_density_of_valence_states_at_300_K_per_cm3": 5.4e+20, "valence_top_at": "Γ", "distance_to_the_next_valence_band_eV": 0.17}, "structure": {"cell": {"a": 6.629, "b": 6.846, "c": 7.03, "alpha": 79.61, "beta": 83.41, "gamma": 89.61}, "sites": [["Na", "2i", 0.0716, 0.1846, 0.2591], ["Tm", "2i", 0.3356, 0.6831, 0.3259], ["Se", "2i", 0.1248, 0.3062, 0.7265], ["Se", "2i", 0.4395, 0.7846, 0.7953], ["O", "2i", 0.0094, 0.8501, 0.3652], ["O", "2i", 0.0413, 0.5128, 0.2789], ["O", "2i", 0.2, 0.2162, 0.9334], ["O", "2i", 0.2824, 0.7791, 0.631], ["O", "2i", 0.3047, 0.785, 0.0053], ["O", "2i", 0.3359, 0.3827, 0.5767], ["O", "2i", 0.4154, 0.0156, 0.2713], ["O", "2i", 0.4145, 0.4096, 0.1918]], "relaxed_in": "r²SCAN", "starting_structure": "a guess, made by putting other elements into another crystal's structure, and relaxing or resizing it with learned potentials"}, "ground_state": {"method": "r²SCAN", "program": "our DFT code", "energy_above_hull_meV_per_atom": 0, "magnetic_order_without_4f_moments": "none"}, "notes_on_the_results": {"notes": ["Holes, whose edge lies at Γ: 2.85 mₑ at 5° from the normal to the ab plane, 5.64 at 39° from b and 59 at 39° from a, with a harmonic mean of 5.50. Their density-of-states mass, with all bands and valleys, is 7.74 mₑ. At the edge's own wavevector, the next band lies 0.37 eV lower. Among the states within 0.1 eV of the edge, that vertical distance falls to about 0.17 eV."], "on_the_method": {"known_error": "We have no test on bands as narrow as its holes', whose masses depend strongly on the functional, and whose real carriers often hop as small polarons."}}, "run_times": {"this_property": ["Our DFT code, r²SCAN single point with band energies, 5 runs (24 atoms, 36 k-points): from 13 s (bands at 92 k-points) to 41 s (bands at 320 k-points) on 16 vCPUs (AMD EPYC), summing to 2.2 min.", "BoltzTraP2, band interpolation and Boltzmann transport (24 atoms, 6 bands, 622 irreducible k-points): 11 s on 4 vCPUs (AMD EPYC).", "Together these used 37 vCPU-minutes."]}}